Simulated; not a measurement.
{"material": "amorphous Mg₅₄Al₃₆Si₁₀ oxide", "family": "silicate, aluminate and oxynitride glasses", "design": {"Al": 36, "Mg": 54, "Sr": 0, "La": 0, "Y": 0, "Sc": 0, "Ta": 0, "Ti": 0, "nitrogen": 0}, "nominal_atomic_percent": {"Mg": 23.68, "Al": 15.79, "Si": 4.39, "O": 56.14}, "method": "One small cell of this glass, which a learned potential quenched from the melt. r²SCAN in the DFT code relaxed the atoms without spin, in a cell whose volume the potential had set, and HSE06 was run on the result. A gap lies between a cell's highest filled and lowest empty levels at Γ, so tail and defect states count. The formation energy is from the elements' crystals and O₂ and N₂ molecules, with no correction. The quench is many orders of magnitude faster than any real melt's, and the glass has no hydrogen or pores, so a deposited film may be denser or lighter. This composition may crystallise or unmix when it is really melted.", "check_against_measurements": "None of these values has been checked against measurements.", "atoms_in_the_cell": {"Al": 14, "Mg": 19, "O": 46, "Si": 3}, "shows_crystalline_order": false, "formation_energy_ev_per_atom": -2.968, "r2scan_gap_ev": 3.824, "hse06_gap_ev": 4.887, "relaxation": {"converged": true, "steps": 5, "energy_change_ev": -0.045, "largest_force_left_ev_per_angstrom": 0.032}, "structure_from_the_learned_potential": {"cubic_cell_side_angstrom": 9.849, "positions_angstrom": {"Al": [[5.999, 0.109, 1.745], [0.527, 8.027, 8.469], [6.605, 2.785, 2.106], [3.996, 1.033, 0.024], [2.589, 1.806, 2.568], [8.238, 5.518, 7.872], [0.798, 0.967, 9.349], [8.849, 2.688, 7.005], [8.751, 3.035, 9.768], [5.367, 0.335, 7.021], [9.599, 5.249, 5.234], [1.629, 5.826, 2.672], [8.408, 5.175, 2.269], [0.675, 5.621, 9.618]], "Mg": [[3.361, 4.095, 0.377], [5.948, 8.113, 9.492], [6.774, 4.49, 4.925], [4.023, 9.037, 4.168], [6.976, 7.706, 3.69], [7.213, 0.784, 4.714], [8.779, 8.017, 0.981], [4.182, 2.408, 5.478], [3.167, 7.886, 0.566], [9.59, 9.368, 5.655], [7.219, 7.625, 6.516], [4.218, 4.19, 3.36], [2.512, 0.301, 7.116], [7.758, 0.272, 8.939], [0.926, 2.32, 5.108], [1.684, 3.435, 7.548], [6.047, 2.897, 7.862], [1.859, 7.367, 5.491], [9.332, 1.259, 2.429]], "O": [[2.98, 2.221, 0.895], [0.249, 5.447, 1.568], [5.725, 9.165, 3.285], [4.768, 1.375, 8.312], [2.735, 0.015, 2.679], [1.118, 8.564, 6.918], [7.78, 6.793, 2.172], [6.63, 6.284, 8.21], [8.985, 1.435, 5.688], [4.933, 4.227, 8.815], [8.506, 4.757, 3.983], [2.089, 7.5, 2.294], [6.524, 9.066, 7.761], [5.6, 1.747, 1.089], [7.846, 8.793, 5.099], [8.875, 6.362, 6.413], [1.138, 5.891, 4.381], [9.218, 4.447, 8.889], [9.56, 9.428, 9.107], [4.607, 6.705, 9.737], [6.178, 6.501, 5.198], [2.408, 0.286, 9.121], [1.18, 8.854, 4.435], [4.55, 4.508, 5.324], [4.607, 9.296, 0.639], [4.26, 6.318, 7.16], [7.523, 4.031, 6.826], [7.861, 3.756, 1.266], [2.988, 4.913, 2.136], [0.074, 9.236, 2.091], [7.218, 9.18, 0.704], [4.06, 9.546, 6.069], [2.476, 2.121, 6.307], [9.109, 6.851, 8.996], [1.01, 2.08, 3.251], [7.755, 2.165, 8.552], [0.408, 2.034, 8.015], [3.649, 7.084, 4.735], [0.273, 3.856, 6.169], [3.817, 2.341, 3.638], [1.964, 4.579, 9.03], [9.76, 1.877, 0.692], [1.644, 7.173, 9.474], [7.435, 1.404, 2.858], [5.984, 1.691, 6.022], [6.082, 4.061, 3.12]], "Si": [[5.061, 5.794, 8.496], [1.433, 8.884, 2.856], [4.619, 6.13, 5.58]]}}, "structure_relaxed_by_dft": {"cubic_cell_side_angstrom": 9.849, "positions_angstrom": {"Al": [[6.015, 0.128, 1.763], [0.518, 8.011, 8.477], [6.61, 2.782, 2.125], [3.988, 1.026, 0.04], [2.6, 1.831, 2.565], [8.23, 5.498, 7.859], [0.788, 0.952, 9.351], [8.861, 2.678, 7.009], [8.718, 3.035, 9.776], [5.327, 0.326, 7.024], [9.615, 5.241, 5.233], [1.639, 5.836, 2.674], [8.423, 5.181, 2.278], [0.666, 5.602, 9.616]], "Mg": [[3.347, 4.102, 0.369], [5.927, 8.13, 9.505], [6.794, 4.494, 4.926], [4.013, 9.058, 4.168], [6.972, 7.71, 3.694], [7.215, 0.788, 4.722], [8.784, 8.037, 0.998], [4.177, 2.428, 5.462], [3.149, 7.908, 0.551], [9.602, 9.369, 5.643], [7.219, 7.617, 6.523], [4.228, 4.202, 3.355], [2.486, 0.319, 7.136], [7.753, 0.261, 8.941], [0.929, 2.322, 5.106], [1.689, 3.409, 7.55], [6.041, 2.88, 7.859], [1.896, 7.395, 5.496], [9.349, 1.294, 2.438]], "O": [[2.987, 2.23, 0.888], [0.258, 5.448, 1.569], [5.729, 9.188, 3.309], [4.739, 1.365, 8.316], [2.741, 0.036, 2.666], [1.104, 8.555, 6.929], [7.793, 6.799, 2.188], [6.625, 6.284, 8.18], [8.981, 1.44, 5.668], [4.929, 4.235, 8.801], [8.531, 4.733, 3.982], [2.083, 7.514, 2.292], [6.504, 9.068, 7.758], [5.605, 1.754, 1.099], [7.855, 8.79, 5.104], [8.86, 6.344, 6.405], [1.155, 5.903, 4.396], [9.218, 4.411, 8.856], [9.548, 9.402, 9.133], [4.595, 6.714, 9.714], [6.181, 6.499, 5.203], [2.395, 0.243, 9.148], [1.219, 8.888, 4.443], [4.547, 4.514, 5.315], [4.609, 9.301, 0.658], [4.252, 6.331, 7.146], [7.509, 4.012, 6.815], [7.851, 3.769, 1.272], [2.988, 4.911, 2.131], [0.077, 9.263, 2.103], [7.213, 9.179, 0.711], [4.022, 9.523, 6.088], [2.49, 2.12, 6.295], [9.107, 6.819, 8.991], [1.025, 2.12, 3.248], [7.755, 2.151, 8.546], [0.432, 1.966, 7.97], [3.667, 7.085, 4.713], [0.278, 3.851, 6.182], [3.847, 2.344, 3.621], [1.957, 4.568, 9.018], [9.75, 1.883, 0.677], [1.637, 7.158, 9.475], [7.446, 1.397, 2.862], [5.958, 1.67, 6.026], [6.093, 4.055, 3.143]], "Si": [[5.06, 5.802, 8.479], [1.448, 8.905, 2.851], [4.624, 6.128, 5.572]]}}, "run_times": ["a learned potential's quench at 7 K/ps in LAMMPS, 4 melts to a run, 4 runs (397 to 401 atoms): 6,391 to 6,519 s each on 4 vCPUs (AMD EPYC).", "a learned potential's quench of 6 small cells in LAMMPS (80 atoms): 380 s on 4 vCPUs (AMD EPYC).", "r²SCAN relaxation, 6 runs (77 to 82 atoms): 17 to 39 s each on 16 vCPUs (Intel Xeon).", "r²SCAN single point, 6 runs (77 to 82 atoms): 7 to 8 s each on 16 vCPUs (Intel Xeon).", "HSE06 single point, 6 runs (77 to 82 atoms): 17 to 25 s each on 16 vCPUs (Intel Xeon)."]}